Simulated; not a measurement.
{"formula": "Ti3Se5", "space_group": "P-1", "property": "band gap", "method": {"name": "HSE06, without phonons or spin–orbit coupling", "program": "dft", "known_error": "In our tests on 44 magnetic insulators of 3d metals, HSE06 missed the measured gap, mostly an edge of absorption, by 0.7 eV on average, and was usually too wide."}, "notes": ["The least direct gap is taken within one spin.", "HSE06's band edges were sought on its k-mesh, at points where the ground state's bands lie at or near their edges, and where its own levels pointed to a narrower gap. So a place that symmetry doesn't fix is usually taken from those bands, and is only rough.", "HSE06 can hold up moments and open a false gap in a compound that is really a metal, as many with one d electron or a mixed valence are.", "Coordinates of k are in the reciprocal axes of the conventional cell.", "The remaining notes are on the crystal's structure and ground state.", "Without a U, r²SCAN can turn an insulating sulfide or selenide with moments into a metal, as r²SCAN did GaV₄S₈ in our tests, though most such metals had no gap in HSE06 either."], "caution": "Some of these results are doubtful; see the notes after them.", "structure": {"cell": {"a": 6.26, "b": 7.045, "c": 8.654, "alpha": 106.42, "beta": 110.83, "gamma": 90.41}, "sites": [["Ti", "1a", 0, 0, 0], ["Ti", "1e", 0.5, 0.5, 0], ["Ti", "2i", 0.0929, 0.7116, 0.2025], ["Ti", "2i", 0.3187, 0.1078, 0.6038], ["Se", "2i", 0.0194, 0.9416, 0.6966], ["Se", "2i", 0.1864, 0.4451, 0.7012], ["Se", "2i", 0.2191, 0.3519, 0.107], ["Se", "2i", 0.3832, 0.852, 0.0951], ["Se", "2i", 0.4107, 0.7501, 0.4985]], "relaxed_in": "r²SCAN", "starting_structure": "a guess, made by putting other elements into another crystal's structure, and relaxing or resizing it with learned potentials"}, "values": {"band_gap_eV": 0.17, "gap_type": "indirect", "valence_top_at": "zone-boundary point k = (0, 0.5, 0)", "conduction_bottom_at": "near k = (0.5, 0, −0.17)", "least_direct_gap_eV": 0.48, "least_direct_gap_at": "zone-boundary point k = (0, 0.5, 0)", "sizes_of_the_largest_moments_within_atomic_spheres_μB": {"Ti": 0.97}}, "ground_state": {"method": "r²SCAN", "program": "dft", "energy_above_hull_meV_per_atom": 6, "band_gap_eV": 0.0, "magnetic_order": "ferromagnetic", "kind_of_order_is_decided_in_this_method": false}, "notes_on_the_results": {"notes": ["Both edges belong to the majority spin.", "HSE06's state is the lower of two that were found with the d or f orbitals filled differently, by 3 meV per atom.", "The moments change markedly in HSE06: one on Ti is 0.97 μB, against 0.14 μB in r²SCAN.", "HSE06's run for the gap ends with other moments than the ground state's: the net moment per formula unit goes from 0.77 to 2.00 μB and the moment on one Ti goes from 0.14 to 0.97 μB.", "The remaining notes are on the crystal's structure and ground state.", "The magnetic order is undecided, since the lowest states are too close to rank with confidence. DFT often gives a metal weak moments that the real one lacks, so this one's may not be real."]}, "run_times": {"this_property": ["HSE06 single point with band energies (16 atoms, 48 k-points, bands at 13 k-points, spin-polarised): 5.9 min on 32 vCPUs (AMD EPYC).", "PBEsol+U single point, 6 runs (16 atoms, 8 k-points, spin-polarised): 22 to 29 s each on 4 vCPUs (AMD EPYC), summing to 2.5 min.", "PBEsol+U search for the lowest filling of the orbitals (16 atoms, 8 k-points, spin-polarised, light settings): 9.7 min on 4 vCPUs (AMD EPYC).", "HSE06 single point with band energies, 2 runs (16 atoms, 48 k-points, spin-polarised): 57 min (bands at 13 k-points) and 58 min (bands at 7 k-points) on 32 vCPUs (AMD EPYC).", "Together these used 66 vCPU-hours."]}}